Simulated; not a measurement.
{"formula": "ScGeF7", "space_group": "P2_1/m", "property": "orbital make-up of the electronic states", "method": {"name": "r²SCAN, with Löwdin's projections of the states", "program": "our DFT code", "known_error": "In our tests on 61 crystals, our DFT code and VASP agreed within 0.05 eV on a centre and 1 point on a share nine times in ten, but another choice of orbitals often changes a share by 10 to 60% of itself, and typically moves a centre by 0.1 eV, or by 0.3 for an early metal's d and 0.7 for a metal's p."}, "notes": ["Our DFT code projects the states on free atoms' orbitals, made orthogonal by Löwdin's method, and our own script averages over energy, so counts and shares are approximate.", "A shell's centre is the mean energy of the middle 80% of its filled states, over all its element's atoms, and its marks are the means around their 10% and 90% points. Its count includes its share of the bonds, so a formally empty shell has one too.", "What a shell has below the lowest energy that is counted, as in the 2s bands of N, O and F, is left out, so its count can be short.", "Energies are from the valence-band top, and states are counted down to −12 eV, or −17 for Ge 4s. A shell may have gaps between its marks, so its centre is a mean and needn't be a level. Weight in a distant band can pull a mark far out, and the centre too.", "The shares of the highest filled and the lowest empty state are means over any states that are degenerate with them. Those within 0.3 eV can differ, since a flatter band nearby can outweigh that state.", "The rest of the states lies in shells that aren't named, such as most elements' outer s, or in no orbital, as between the atoms. Most metals' empty p shells aren't projected on, so their neighbours' counts and shares take in part of that weight.", "The d shell of Sc is wide enough to take in part of the neighbours' states, so its weight in the filled states can be too high.", "The remaining notes are on the crystal's structure and ground state.", "The gap of a halide in r²SCAN is typically 25 to 35% too narrow, by our tests."], "values": {"filled_shells": {"Sc 3d": {"electrons_per_atom": 0.9, "centre_eV": -2.96, "lower_mark_eV": -4.8, "upper_mark_eV": -1.5}, "Ge 4s": {"electrons_per_atom": 0.5, "centre_eV": -7.17, "lower_mark_eV": -7.4, "upper_mark_eV": -6.6}, "Ge 4p": {"electrons_per_atom": 0.7, "centre_eV": -4.31, "lower_mark_eV": -4.9, "upper_mark_eV": -2.3}, "F 2p": {"electrons_per_atom": 5.6, "centre_eV": -2.0, "lower_mark_eV": -4.5, "upper_mark_eV": -0.5}}, "shares_within_0.3_eV_of_the_valence_band_top_percent": {"F 2p": 99}, "shares_within_0.3_eV_of_the_conduction_band_bottom_percent": {"Sc 3d": 85, "F 2p": 5, "Ge 4s": 5, "the rest": 6}, "shares_of_the_highest_filled_state_percent": {"F 2p": 100}, "shares_of_the_lowest_empty_state_percent": {"Sc 3d": 83, "Ge 4s": 7, "F 2p": 4, "the rest": 6}}, "structure": {"cell": {"a": 5.544, "b": 5.267, "c": 7.853, "beta": 107.21}, "sites": [["Sc", "2e", 0.125, 0.25, 0.2005], ["Ge", "2e", 0.3429, 0.25, 0.7299], ["F", "2a", 0, 0, 0], ["F", "2e", 0.2697, 0.25, 0.4923], ["F", "2e", 0.4185, 0.25, 0.9614], ["F", "4f", 0.1073, 0.0031, 0.7077], ["F", "4f", 0.4206, 0.5091, 0.266]], "relaxed_in": "r²SCAN", "starting_structure": "a guess, made by putting other elements into another crystal's structure, and relaxing or resizing it with learned potentials"}, "ground_state": {"method": "r²SCAN", "program": "our DFT code", "energy_above_hull_meV_per_atom": 0, "magnetic_order": "none"}, "run_times": {"this_property": ["Our DFT code, r²SCAN single point with density of states (18 atoms, 100 k-points, 968-point k-mesh for the density of states): 27 s on 16 vCPUs (AMD EPYC)."]}}